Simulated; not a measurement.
{"film": "amorphous InGaZnO₄", "defect": "one H in an oxygen vacancy", "series": "Single H atoms in oxygen vacancies in amorphous InGaZnO₄, from site to site", "method": "Plane-wave PAW DFT in our DFT code, at the one k-point (¼, ¼, ¼) and at the film's own fixed lattice. r²SCAN found the structures, with the middle of a smooth cutoff at 330 eV in the searches and then at 540 eV. HSE06, DD-PBE0 and HISS are single points at those structures, at 510 eV. DD-PBE0 has 1/ε∞ = 0.276 of exact exchange, by the film's calculated ε∞, and HISS is a double range-separated hybrid. An even number of electrons was relaxed without spin, and then tested for a lower magnetic state in r²SCAN, but in the hybrids only at saddles with a narrow gap. \"HSE06, relaxed\" is no single point, but has each structure converged again in HSE06. At each charge DFT relaxed starting structures about the site, and for a full shell that stayed there a learned potential proposed more. The lowest form at the site was taken, which needn't be the lowest in the cell. Where hops were searched, it then settled, step by step, into any lower minimum that it reaches with its electrons kept, either over less than 0.2 eV or, if that minimum is no hop away, by a way no higher than its lowest hop. Values are for the settled form unless they say otherwise. Only forms with the H on metal were searched, and a hydroxyl beside trapped electrons may lie lower. Further electrons count as the defect's if a metal within 4.2 Å of the H has a good share of them, so their trap may be a new bond beside it. Some starts at −1 moved metals or an O by 1 to 3 Å to make room for one, and how fast such a form arises is unknown. The learned potential followed up only the first round of those starts, and only where that gave a new or lower form. A hop moves an O or H by over 1.5 Å to another site, or changes what an H is bonded to. It keeps any trapped electrons at every minimum and saddle on its way, and in r²SCAN has a barrier back of at least 0.15 eV. Its barrier is r²SCAN's highest saddle over the start, with no zero-point energy or correction for images. Where it has several, those within 0.1 eV of that one were tested too, and some lower ones, as where its prefactor is large. Its rate adds the waiting time over any of them that lengthens the wait by a quarter or more in some method. An untested one may still be the slowest. A rate is along that one way, and counts no time in any minimum but the start. A hop's end may fall further. A single hop may be undone, so these aren't the activation energies of diffusion. Climbing-image nudged elastic bands (NEBs) ran towards the likeliest neighbouring minima. A saddle was sought at each hump, and any that converged was relaxed down both sides, until saddles, or NEBs with no hump, joined the two ends, or a few rounds had run. The lowest hops found are given, with each sort of end in turn. Rates are from harmonic transition-state theory with quantum modes and no thermal expansion, times Skodje and Truhlar's tunnelling factor for a parabolic barrier. A prefactor is one saddle's rate divided by exp(−barrier/kT), so it includes the zero-point energy, which the barrier leaves out. Every method's rate has r²SCAN's prefactor, in which any other mode within 15 cm⁻¹ of zero counts as 15. The modes are the whole cell's, at the lower cutoff. Structures and charges are r²SCAN's. In, Ga and Zn count as bonded to O within 2.65, 2.35 and 2.5 Å, and to H within 2.45, 2.2 and 2.25. A bond to O is broken or made if it passes that by 0.15 Å on both sides. Coordinates are in Å from the O, the vacant site, the H or the middle of two H.", "film's_making": "The film is modelled by 8 cubic, periodic and stoichiometric cells of 168 atoms, with no surface and no hydrogen of their own. A learned potential cooled each from a melt, at 10 K/ps from 1,900 to 700 K, at no pressure. r²SCAN relaxed the cells to zero pressure, though a cube keeps a shear stress of about 1 GPa, and aged them: it put a vacancy (neutral, and +2) or a proton at each O, or a hydride beside each metal atom, relaxed, undid that and relaxed again, and kept any form that was over 0.04 eV lower with no O–O or metal–metal bond. A wider search can still find lower ones. A sputtered or ALD film isn't made so, and its structure may differ.", "known_errors": "At 34 sites r²SCAN's search was repeated with twice the effort and another seed. Of their 50 lowest barriers, 37 stayed within 0.05 eV. The rest moved by a median of 24%, and three several-fold, mostly as the defect began in another form. At the full cutoff and with opposite finite differences, 12 hops' r²SCAN prefactors moved by 0.08 of a decade (root mean square; 20%), but the harmonic approximation itself wasn't tested. Converged again in cells eight times as large, in r²SCAN at the lower cutoff, 61 barriers moved by 0.10 eV (root mean square; 12% of their mean), and most where the defect rearranges the film widely. Nine more had saddles whose filled level lay over r²SCAN's conduction edge or within 0.3 eV of it, and at least four of those ionised. Even with their electrons kept at the defect, the nine fell by 25% on average (17% in HSE06 at those structures), and two by over 75%. At the same structures, 31 r²SCAN barriers differed in VASP by 0.05 eV (root mean square; 6%). Against the RPA at the same structures, 36 barriers of defects with H were on average 12% lower in r²SCAN, and 7 to 8% in HSE06 and DD-PBE0, while HISS's scattered by 12%. For 24 of bare vacancies, the root mean square difference was 5% in HSE06 and DD-PBE0, 10% in r²SCAN and 14% in HISS.", "lab_check": "We found no measured barrier or rate that is known to be this defect's, so these values are unchecked. Models of films' anneals and transistors' drift that were built on like calculations have missed their tests against measurements.", "cell": {"atoms": "In24 Ga24 Zn24 O96", "side_Å": 12.93, "film's_density_g/cm³": 5.84}, "site": "cell 2, site 100 (InGaZn), an O that was chosen at random, apart from its cell's others", "charges": [{"charge": "+1", "start": {"vacant_O_site_in_the_perfect_film": {"its_metals_(and_how_many_O_each_has)": "Ga at 1.93 Å (5 O), Zn at 1.98 Å (4 O), In at 2.09 Å (5 O)", "Bader_charge_e": -1.27, "electron's_potential_energy_over_the_mean_at_O_eV": -0.11}, "hydrogen_is": "H on metal", "hydrogen": [{"nearest_O_Å": 2.513, "its_metals": "In at 1.78 Å (5 O), In at 2.31 Å (5 O)", "Bader_charge_e": -0.41}]}, "search": "36 relaxations at neighbouring places, 19 NEBs and 24 saddles", "ionising": "It can give electrons to the conduction band, as it becomes a hydroxyl. In r²SCAN the lowest such way found has its top 1.02 eV over the start. That is only an upper bound, and has no rate, since the band lies well over its true edge at this k-point.", "hops": [{"hop": "H moves among the metals", "saddles_on_the_way": 1, "at_the_highest": "a rearrangement on the way", "H_moves_Å": [1.64], "film's_change": {"furthest_move": "O by 1.38 Å", "move_over_0.5_Å": "4 O and 1 Zn", "bonds_broken": "1 In–O and 2 Zn–O", "bonds_made": "2 In–O and 2 Zn–O"}, "saddle": {"its_unstable_mode_moves_most": "O", "hydrogen": [{"nearest_O_Å": 2.555, "its_metals": "In at 1.91 Å (4 O), In at 1.97 Å (5 O)", "Bader_charge_e": -0.43}], "moving_O's_metals": "Zn at 1.87 Å (4 O), Zn at 1.97 Å (4 O), In at 2.13 Å (6 O)", "atoms_within_3.5_Å_of_the_moving_O_xyz": "O 0.00 0.00 0.00; Zn 1.79 0.52 0.01; Zn 0.15 -0.96 1.71; In -1.29 -0.52 -1.61; H -0.28 2.52 -1.33; O 2.06 -1.29 1.62; In 1.57 -2.50 -0.31; O 2.60 -0.79 -1.21; O -2.27 -1.92 -0.26; O -0.90 1.91 2.17; O 0.41 -2.31 -2.00; O -0.02 0.21 -3.14; In -0.52 3.07 0.49; O -1.42 -0.82 2.70; O -2.70 1.12 -1.67; O 0.16 -3.22 1.15; O 3.04 1.29 1.09", "imaginary_wavenumber_cm⁻¹": 49}, "end": {"hydrogen_is": "H on metal", "hydrogen": [{"nearest_O_Å": 2.566, "its_metals": "Zn at 1.74 Å (3 O), In at 1.87 Å (4 O)", "Bader_charge_e": -0.43}]}, "end_over_the_start_eV": {"r²SCAN": 0.23, "HSE06": 0.29, "DD-PBE0": 0.3, "HISS": 0.32, "HSE06, relaxed": 0.29}, "barrier_eV": {"r²SCAN": 0.44, "HSE06": 0.49, "DD-PBE0": 0.49, "HISS": 0.52, "HSE06, relaxed": 0.48}, "barrier's_range_across_methods": {"eV": 0.08, "percent_of_their_mean": 17}, "zero-point_change_eV": -0.01, "rates": {"100 °C": {"prefactor_THz": 8.7, "log10_of_the_rate_per_second": {"r²SCAN": 7.0, "HSE06": 6.4, "DD-PBE0": 6.3, "HISS": 5.9, "HSE06, relaxed": 6.4}, "range_in_decades": 1.1, "H's_rate_over_D's": 1.0}, "250 °C": {"prefactor_THz": 8.5, "log10_of_the_rate_per_second": {"r²SCAN": 8.7, "HSE06": 8.3, "DD-PBE0": 8.2, "HISS": 7.9, "HSE06, relaxed": 8.3}, "range_in_decades": 0.8, "H's_rate_over_D's": 1.0}, "400 °C": {"prefactor_THz": 8.3, "log10_of_the_rate_per_second": {"r²SCAN": 9.7, "HSE06": 9.3, "DD-PBE0": 9.3, "HISS": 9.0, "HSE06, relaxed": 9.3}, "range_in_decades": 0.6, "H's_rate_over_D's": 1.0}}}, {"hop": "from H on metal to a hydroxyl", "saddles_on_the_way": 1, "H_moves_Å": [2.35], "film's_change": {"furthest_move": "In by 0.42 Å"}, "saddle": {"its_unstable_mode_moves_most": "H", "hydrogen": [{"nearest_O_Å": 1.461, "its_metals": "In at 1.84 Å (4 O)", "Bader_charge_e": 0.0}], "atoms_within_3.5_Å_of_the_moving_H_xyz": "H 0.00 0.00 0.00; O -0.31 1.43 -0.02; In -0.87 -1.54 -0.50; In 0.76 1.49 -1.81; O -1.50 -0.79 1.93; O 2.63 0.71 -0.83; In 0.38 -1.34 2.56; O 2.16 -0.36 1.93; O -2.72 -0.39 -1.21; In 0.53 2.69 1.44; In -2.43 1.76 -0.94; Ga 3.20 -0.51 0.45; O -0.75 -1.91 -2.56; Ga -2.34 0.82 2.40", "imaginary_wavenumber_cm⁻¹": 1075}, "end": {"hydrogen_is": "a hydroxyl", "hydrogen": [{"nearest_O_Å": 0.977, "next_O_Å": 2.13, "between_those_O_Å": 3.01, "nearest_O's_metals": "In at 2.15 Å (5 O), In at 2.17 Å (6 O), In at 2.47 Å (6 O)", "Bader_charge_e": 0.57}], "trapped_electrons": {"of_the_highest_filled_level": "In with 3 O has 28% (and gains 0.86 e)"}}, "end_over_the_start_eV": {"r²SCAN": 0.17, "HSE06": 0.13, "DD-PBE0": 0.18, "HISS": 0.34}, "barrier_eV": {"r²SCAN": 0.94, "HSE06": 0.97, "DD-PBE0": 1.0, "HISS": 1.14, "HSE06, relaxed": 0.97}, "barrier's_range_across_methods": {"eV": 0.19, "percent_of_their_mean": 19}, "zero-point_change_eV": -0.05, "rates": {"100 °C": {"prefactor_THz": 49.0, "log10_of_the_rate_per_second": {"r²SCAN": 0.9, "HSE06": 0.6, "DD-PBE0": 0.2, "HISS": -1.6, "HSE06, relaxed": 0.6}, "range_in_decades": 2.6, "H's_rate_over_D's": 2.7}, "250 °C": {"prefactor_THz": 24.0, "log10_of_the_rate_per_second": {"r²SCAN": 4.3, "HSE06": 4.1, "DD-PBE0": 3.7, "HISS": 2.4, "HSE06, relaxed": 4.1}, "range_in_decades": 1.9, "H's_rate_over_D's": 1.9}, "400 °C": {"prefactor_THz": 19.0, "log10_of_the_rate_per_second": {"r²SCAN": 6.2, "HSE06": 6.0, "DD-PBE0": 5.8, "HISS": 4.8, "HSE06, relaxed": 6.0}, "range_in_decades": 1.4, "H's_rate_over_D's": 1.7}}, "notes": ["At the end, relaxing in HSE06 led to another structure, with a move of 0.6 Å, so that has no value."]}, {"hop": "from H on metal to a hydroxyl", "saddles_on_the_way": 2, "H_moves_Å": [2.36], "film's_change": {"furthest_move": "O by 1.13 Å", "move_over_0.5_Å": "5 O, 1 In and 1 Zn", "bonds_broken": "2 In–O, 1 Ga–O and 2 Zn–O", "bonds_made": "3 In–O, 1 Ga–O and 3 Zn–O"}, "saddle": {"its_unstable_mode_moves_most": "H", "hydrogen": [{"nearest_O_Å": 1.455, "its_metals": "In at 1.82 Å (4 O)", "Bader_charge_e": -0.01}], "atoms_within_3.5_Å_of_the_moving_H_xyz": "H 0.00 0.00 0.00; O 0.71 1.27 -0.05; In -1.13 -1.36 0.42; Ga 1.77 0.54 -1.36; Ga 1.25 1.76 1.74; O -0.33 1.29 2.59; O -2.97 0.20 0.00; In -2.50 -0.17 -2.04; O -1.50 -1.46 2.47; In -0.75 3.16 -0.49; O -1.78 1.95 -2.02; O 1.98 0.27 2.68; Zn 1.39 -3.04 0.38; Zn -0.13 -0.48 3.36; O 1.15 1.61 -2.77; O 2.10 -0.89 -2.56", "imaginary_wavenumber_cm⁻¹": 746}, "end": {"hydrogen_is": "a hydroxyl", "hydrogen": [{"nearest_O_Å": 0.973, "next_O_Å": 2.2, "between_those_O_Å": 2.65, "nearest_O's_metals": "Ga at 1.92 Å (4 O), Ga at 2.03 Å (5 O), In at 2.49 Å (6 O)", "Bader_charge_e": 0.56}], "trapped_electrons": {"of_the_highest_filled_level": "In with 4 O has 21% (and gains 0.84 e), Zn with 3 O has 10% (and gains 0.23 e)", "closest_of_those_metals": "In–Zn at 2.63 Å, against 3.24 in the perfect film"}}, "end_over_the_start_eV": {"r²SCAN": 0.57, "HSE06": 0.56, "DD-PBE0": 0.6, "HISS": 0.8, "HSE06, relaxed": 0.56}, "barrier_eV": {"r²SCAN": 1.23, "HSE06": 1.28, "DD-PBE0": 1.31, "HISS": 1.43, "HSE06, relaxed": 1.28}, "barrier's_range_across_methods": {"eV": 0.19, "percent_of_their_mean": 15}, "zero-point_change_eV": -0.05, "rates": {"100 °C": {"prefactor_THz": 57.0, "log10_of_the_rate_per_second": {"r²SCAN": -2.9, "HSE06": -3.5, "DD-PBE0": -3.9, "HISS": -5.5, "HSE06, relaxed": -3.5}, "range_in_decades": 2.6, "H's_rate_over_D's": 2.1}, "250 °C": {"prefactor_THz": 36.0, "log10_of_the_rate_per_second": {"r²SCAN": 1.7, "HSE06": 1.2, "DD-PBE0": 1.0, "HISS": -0.2, "HSE06, relaxed": 1.3}, "range_in_decades": 1.9, "H's_rate_over_D's": 1.7}, "400 °C": {"prefactor_THz": 30.0, "log10_of_the_rate_per_second": {"r²SCAN": 4.2, "HSE06": 3.9, "DD-PBE0": 3.7, "HISS": 2.8, "HSE06, relaxed": 3.9}, "range_in_decades": 1.4, "H's_rate_over_D's": 1.5}}}]}], "note_on_the_runs": "A run of rough relaxations has up to four, with the time of all and the steps of the longest.", "run_times": ["rough r²SCAN relaxations of a search, in our DFT code, 9 runs (168 atoms): 224 to 386 s each on 8 vCPUs (AMD EPYC).", "rough r²SCAN bands, with their saddles and descents, in our DFT code, 19 runs (168 atoms): 166 to 1,661 s each on 8 vCPUs (AMD EPYC).", "r²SCAN saddle search and single point, in our DFT code, 4 runs (168 atoms): 241 to 299 s each on 8 vCPUs (AMD EPYC).", "single points in HSE06, DD-PBE0, HISS, with the search for lower states, in our DFT code, 5 runs (168 atoms): 38 to 52 s each on one H200.", "HSE06 saddle search and single point, in our DFT code, 3 runs (168 atoms): 27 to 31 s each on one H200.", "r²SCAN relaxation and single point, in our DFT code, 3 runs (168 atoms): 195 to 237 s each on 8 vCPUs (AMD EPYC).", "HSE06 relaxation and single point, in our DFT code, 2 runs (168 atoms): 30 to 32 s each on one H200.", "the whole cell's rough r²SCAN force constants, by finite differences, in our DFT code, 3 runs (168 atoms): 168 to 212 s each on one H200.", "the whole cell's rough r²SCAN force constants, by finite differences, in our DFT code (168 atoms): 185 s on one H100.", "single points in HSE06, DD-PBE0, HISS, with the search for lower states, in our DFT code (168 atoms): 52 s on one H100.", "HSE06 relaxation and single point, in our DFT code (168 atoms): 32 s on one H100."]}